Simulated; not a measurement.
{"formula": "K2SiS4", "space_group": "C2/m", "property": "effective masses", "method": {"name": "r²SCAN+rVV10 without spin–orbit coupling or phonons, as the bare bands' conductivity masses, averaged over each edge's carriers at 300 K", "program": "The DFT code and BoltzTraP2 26.3.1", "known_error": "In our tests against HSE06 with spin–orbit coupling, r²SCAN's mean masses were 8% off for the electrons of 12 semiconductors and 13% off for the holes of nine, which were mostly too light."}, "notes": ["A carrier's mass is the harmonic mean over directions.", "The distance to the next band is the least at one k-point, among the states within 0.1 eV of the edge.", "Coordinates of k are in the reciprocal axes of the conventional cell.", "The remaining notes are on the crystal's structure and ground state.", "The gap in r²SCAN+rVV10 is typically 20 to 30% too narrow, by our tests."], "structure": {"cell": {"a": 13.649, "b": 6.936, "c": 9.084, "beta": 122.44}, "sites": [["K", "4i", 0.089, 0, 0.3506], ["K", "4i", 0.3413, 0, 0.2079], ["Si", "4i", 0.3383, 0, 0.7856], ["S", "4i", 0.1749, 0, 0.7475], ["S", "4i", 0.3741, 0, 0.5928], ["S", "8j", 0.0879, 0.2522, 0.0401]], "relaxed_in": "r²SCAN+rVV10", "starting_structure": "a guess, made by putting other elements into another crystal's structure, and relaxing or resizing it with learned potentials"}, "values": {"electron_mass_mₑ": 1.4, "electron_masses_by_direction_mₑ": {"at 13° from the normal to the bc plane": 0.97, "along b": 1.1, "at 13° from c": 3.3}, "electron_density_of_states_mass_mₑ": 1.4, "effective_density_of_conduction_states_at_300_K_per_cm3": 4.3e+19, "conduction_bottom_at": "zone-boundary point k = (1, 0, −0.5)", "distance_to_the_next_conduction_band_eV": 0.47, "hole_mass_mₑ": 1.4, "hole_masses_by_direction_mₑ": {"along b": 0.52, "along c": 4.3, "normal to the bc plane": 32}, "hole_density_of_states_mass_mₑ": 4.3, "effective_density_of_valence_states_at_300_K_per_cm3": 2.2e+20, "valence_top_at": "Γ", "distance_to_the_next_valence_band_eV": 0.02}, "ground_state": {"method": "r²SCAN+rVV10", "program": "dft", "energy_above_hull_meV_per_atom": 2, "magnetic_order": "none"}, "run_times": {"this_property": ["r²SCAN+rVV10 single point with band energies, 5 runs (14 atoms, 30 k-points): from 12 s (bands at 258 k-points) to 19 s (bands at 320 k-points) on 16 vCPUs (Intel Xeon), summing to 80 s.", "r²SCAN+rVV10 single point with band energies (14 atoms, 30 k-points, bands at 1 k-point): 9 s on 4 vCPUs (Intel Xeon).", "BoltzTraP2, band interpolation and Boltzmann transport (14 atoms, 5 bands, 514 irreducible k-points): 3 s on 4 vCPUs (AMD EPYC).", "Together these used 22 vCPU-minutes."]}}